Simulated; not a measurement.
{"material": "Fd-3m Si(100) on P6₃/mmc MoS₂(0001)", "family": "junctions of semiconductors and insulators", "design": {"substrate": "MoS2", "film": "Si", "fit": 1}, "method": "One abrupt interface between two stoichiometric slabs in vacuum, at 0 K, with the film strained to the substrate. Indices are on the axes of each space group's standard setting. Each crystal was relaxed beforehand in r²SCAN+rVV10 in VASP. The learned potential PET-MAD ranked its faces and endings, and with D3 chose the arrangement, and but for magnetic metals and some other magnets set the film's thinning and inner displacements and each slab's far face, which DFT holds as they are. r²SCAN+rVV10 in our DFT code (PAW, 480 eV, dipole correction) relaxed up to 6 Å on each side of the interface, and the same atoms of each slab alone, for up to three pairs of endings. The values are those of the pair with the highest work of separation less the cost of its two cuts, which is the potential's less what the bare slabs gain in DFT. Band edges are those of the unstrained bulk crystals in HSE06, plus any spin–orbit shift from r²SCAN in VASP, lined up by the atoms' potentials in each slab's middle, and followed to the interface along any field there.", "check_against_measurements": {"summary": "The valence offsets were compared with published measurements on 103 pairs, whatever face was measured, and the conduction offsets on 40, many of them derived from measured gaps. They were 0.91 and 0.93 eV off (root mean square). Half of the valence offsets were within 0.38 eV, but 19 missed by over 1 eV, and the worst by 3.9 eV. Sorted afterwards, those with a face that is said to be made neutral by a partly filled plane, or with a warning of a field, did no better than predicting no change, and those with a gap of over 6 eV were about 1.2 eV off. The work and the dipole are unchecked. About a fifth of the library was added after this comparison: most of its magnets, ordered alloys and semimetals, every crystal of over 24 atoms, and those with Pr, Nd or a noble gas.", "properties": {"valence offset": {"bar": "missed, with a mean error in a change of 0.92 eV, against a bar of 0.35 and 1.76 for predicting no change", "least_change_taken_as_resolved": "0.95 eV"}, "conduction offset": {"bar": "missed, with a mean error in a change of 0.70 eV, against a bar of 0.35 and 1.42 for predicting no change", "least_change_taken_as_resolved": "0.95 eV"}}}, "known_limit": "Our DFT code often warns that a k-mesh, which is shifted off Γ, lacks the crystal's symmetry. For 107 bulk crystals with that warning, the HSE06 gaps were within 0.1 eV of VASP's. Its effect on the slabs is untested.", "warnings": ["Nothing tests how far the two crystals would react in time, or whether this interface could be grown. Other faces, endings or oxygen contents can give very different values."], "caution": "Some of these results are doubtful; see the notes after them.", "substrate": {"formula": "MoS2", "space_group": "P6_3/mmc", "lattice_lengths_A": [3.175, 3.175, 12.402], "face": "(0001)", "cells_in_the_ending": 1, "outer_planes_before_relaxing": "S, Mo at 1.6 Å", "on_the_relaxed_bare_face": "each element's outermost atom lies at a depth of 0.0 Å for S and 1.6 Å for Mo", "hse06_gap_eV": 1.45, "r2scan_rvv10_gap_without_spin_orbit_coupling_eV": 1.01, "spin_orbit_coupling_included": true, "bare_ionisation_energy_eV": 5.73, "bare_electron_affinity_eV": 4.29}, "film": {"formula": "Si", "space_group": "Fd-3m", "lattice_lengths_A": [5.431, 5.431, 5.431], "face": "(100)", "cells_in_the_ending": 1, "outer_planes_before_relaxing": "Si, Si at 1.4 Å, Si at 2.7 Å", "note": "The lattice lengths are the unstrained crystal's, and the bare levels the strained film's.", "hse06_gap_eV": 1.12, "r2scan_rvv10_gap_without_spin_orbit_coupling_eV": 0.72, "spin_orbit_coupling_included": false, "bare_ionisation_energy_eV": 5.27, "bare_electron_affinity_eV": 4.15}, "fit": "3 cells of Si(100) on 5 of MoS₂(0001), with [001] along [1-100], in 43.6 Å² and 117 atoms; the film is strained by +1.2% and −2.6% in the plane and +0.7% along its normal", "values": {"valence_offset_eV": 0.26, "conduction_offset_eV": -0.07, "work_of_separation_J_per_m2": 0.63, "shortest_distance_across_A": 2.34, "interface_dipole_eV": -0.2, "alignment": "between types I and II, as the two conduction edges are nearly level"}, "standard_errors": {}, "definitions": {"valence_offset_eV": "The film's valence edge less the substrate's.", "conduction_offset_eV": "The film's conduction edge less the substrate's.", "work_of_separation_J_per_m2": "The energy to part the interface into two relaxed slabs, with the film still strained.", "shortest_distance_across_A": "The shortest distance between an atom of the substrate and one of the film.", "interface_dipole_eV": "How far joining raises the film's levels against the substrate's, from where a common vacuum level puts them."}, "search": ["the learned potential PET-MAD, with D3's dispersion, relaxed 32 placings, and has a work of separation of 0.89 J/m² for this one", "MoS₂ ends, before relaxing and in one cell of its face, in S, Mo at 1.6 Å", "Si ends, before relaxing and in one cell of its face, in Si, Si at 1.4 Å, Si at 2.7 Å", "the far face of Si, away from the interface, is capped with hydrogen, which the count of atoms includes"], "other_endings": [], "bonding": "shortest distance across 2.34 Å (Si–S, the film's atom first); contacts within 1.17 times their covalent radii and 0.7 Å of both atoms' shortest: Si–S 6.9 per nm² at 2.34–2.44 Å", "structure": {"cell_A": [[0.0, 5.499, 0.0], [-7.937, -2.749, 0.0], [0.0, 0.0, 60.48]], "symbols": "S Mo S S Mo S S Mo S S Mo S S Mo S S Mo S S Mo S S Mo S S Mo S S Mo S S Mo S S Mo S S Mo S S Mo S S Mo S S Mo S S Mo S S Mo S S Mo S S Mo S Si Si Si Si Si Si Si Si Si Si Si Si Si Si Si Si Si H H Si Si Si Si Si Si Si Si Si Si Si Si Si Si Si Si Si H H Si Si Si Si Si Si Si Si Si Si Si Si Si Si Si Si Si H H", "substrate_atoms": 60, "positions_from_the_learned_potential_A": [[-4.76, 0.92, 6.9], [-6.35, 1.83, 8.45], [-4.76, 0.92, 10.01], [-6.35, 1.83, 13.06], [-4.76, 0.92, 14.61], [-6.35, 1.83, 16.17], [-4.76, 0.92, 19.26], [-6.35, 1.83, 20.81], [-4.76, 0.92, 22.37], [-6.36, 1.82, 25.33], [-4.74, 0.92, 26.89], [-6.27, 1.88, 28.45], [-1.59, 0.92, 6.9], [-3.18, 1.83, 8.45], [-1.59, 0.92, 10.01], [-3.17, 1.83, 13.06], [-1.59, 0.92, 14.61], [-3.17, 1.83, 16.17], [-1.59, 0.92, 19.26], [-3.17, 1.83, 20.81], [-1.59, 0.92, 22.37], [-3.15, 1.83, 25.33], [-1.61, 0.91, 26.93], [-3.18, 1.85, 28.46], [-3.18, 3.67, 6.9], [-4.76, -0.92, 8.45], [-3.18, 3.67, 10.01], [-4.76, -0.92, 13.06], [-3.17, 3.67, 14.61], [-4.76, -0.92, 16.17], [-3.17, 3.67, 19.26], [-4.76, -0.92, 20.81], [-3.17, 3.67, 22.37], [-4.76, -0.92, 25.31], [-3.19, 3.67, 26.88], [-4.77, -0.9, 28.42], [-6.35, -1.83, 6.9], [-0.0, 1.83, 8.45], [-6.35, -1.83, 10.01], [-0.0, 1.83, 13.06], [-6.35, -1.83, 14.61], [-0.0, 1.83, 16.17], [-6.35, -1.83, 19.26], [-0.0, 1.83, 20.81], [-6.35, -1.83, 22.37], [-0.02, 1.86, 25.35], [-6.34, -1.83, 26.87], [-7.91, -0.93, 28.47], [-0.0, 3.67, 6.9], [-1.59, 4.58, 8.45], [-0.0, 3.67, 10.01], [-1.59, 4.58, 13.06], [-0.0, 3.67, 14.61], [-1.59, 4.58, 16.17], [-0.0, 3.67, 19.26], [-1.59, 4.58, 20.81], [-0.0, 3.67, 22.37], [-1.57, 4.59, 25.35], [-0.0, 3.69, 26.91], [-1.66, 4.57, 28.52], [-2.36, -0.54, 52.21], [-1.27, 3.37, 50.91], [-2.59, 1.99, 49.55], [-3.9, 3.37, 48.19], [-2.57, -0.76, 46.82], [-1.25, 3.37, 45.46], [-2.57, 1.99, 44.09], [-3.9, 3.37, 42.72], [-2.57, -0.76, 41.36], [-1.25, 3.37, 39.99], [-2.57, 1.99, 38.62], [-3.9, 3.37, 37.26], [-2.57, -0.76, 35.89], [-1.28, 3.34, 34.55], [-2.58, 2.01, 33.13], [-3.82, 3.41, 31.7], [-2.8, -0.4, 30.45], [-1.29, 0.47, 52.44], [-2.78, -0.91, 53.58], [-7.65, -0.54, 52.21], [-6.56, -2.13, 50.91], [-7.88, 1.99, 49.55], [-1.25, 0.62, 48.19], [-7.86, -0.76, 46.82], [-6.54, -2.13, 45.46], [-7.86, 1.99, 44.09], [-1.25, 0.62, 42.72], [-7.86, -0.76, 41.36], [-6.54, -2.13, 39.99], [-7.86, 1.99, 38.62], [-1.25, 0.62, 37.26], [-7.86, -0.76, 35.89], [-6.52, -2.12, 34.5], [-7.89, 1.94, 33.22], [-1.23, 0.59, 31.85], [-7.39, -1.24, 30.65], [-6.58, 0.47, 52.44], [-0.14, 1.84, 53.58], [-5.0, 2.21, 52.21], [-3.91, 0.62, 50.91], [-5.23, -0.76, 49.55], [-6.54, 0.62, 48.19], [-5.22, 1.99, 46.82], [-3.9, 0.62, 45.46], [-5.22, -0.76, 44.09], [-6.54, 0.62, 42.72], [-5.22, 1.99, 41.36], [-3.9, 0.62, 39.99], [-5.22, -0.76, 38.62], [-6.54, 0.62, 37.26], [-5.22, 1.99, 35.89], [-3.88, 0.64, 34.53], [-5.16, -0.73, 33.13], [-6.54, 0.66, 31.79], [-5.72, 2.53, 30.59], [-3.94, 3.22, 52.44], [-5.43, 1.84, 53.58]], "relaxed_positions_A": [[-4.76, 0.92, 6.9], [-6.35, 1.83, 8.45], [-4.76, 0.92, 10.01], [-6.35, 1.83, 13.06], [-4.76, 0.92, 14.61], [-6.35, 1.83, 16.17], [-4.76, 0.92, 19.26], [-6.35, 1.83, 20.81], [-4.76, 0.92, 22.37], [-6.41, 1.8, 25.4], [-4.81, 0.89, 26.97], [-6.35, 1.83, 28.55], [-1.59, 0.92, 6.9], [-3.18, 1.83, 8.45], [-1.59, 0.92, 10.01], [-3.17, 1.83, 13.06], [-1.59, 0.92, 14.61], [-3.17, 1.83, 16.17], [-1.59, 0.92, 19.26], [-3.17, 1.83, 20.81], [-1.59, 0.92, 22.37], [-3.21, 1.79, 25.42], [-1.64, 0.89, 27.0], [-3.25, 1.8, 28.55], [-3.18, 3.67, 6.9], [-4.76, -0.92, 8.45], [-3.18, 3.67, 10.01], [-4.76, -0.92, 13.06], [-3.17, 3.67, 14.61], [-4.76, -0.92, 16.17], [-3.17, 3.67, 19.26], [-4.76, -0.92, 20.81], [-3.17, 3.67, 22.37], [-4.81, -0.95, 25.4], [-3.24, 3.63, 26.98], [-4.82, -0.96, 28.53], [-6.35, -1.83, 6.9], [-0.0, 1.83, 8.45], [-6.35, -1.83, 10.01], [0.0, 1.83, 13.06], [-6.35, -1.83, 14.61], [0.0, 1.83, 16.17], [-6.35, -1.83, 19.26], [0.0, 1.83, 20.81], [-6.35, -1.83, 22.37], [-0.06, 1.8, 25.43], [-6.39, -1.87, 26.96], [-7.94, -0.93, 28.57], [-0.0, 3.67, 6.9], [-1.59, 4.58, 8.45], [-0.0, 3.67, 10.01], [-1.59, 4.58, 13.06], [0.0, 3.67, 14.61], [-1.59, 4.58, 16.17], [0.0, 3.67, 19.26], [-1.59, 4.58, 20.81], [0.0, 3.67, 22.37], [-1.64, 4.56, 25.44], [-0.04, 3.64, 26.96], [-1.7, 4.56, 28.6], [-2.24, -0.47, 52.36], [-1.15, 3.44, 51.06], [-2.47, 2.06, 49.7], [-3.78, 3.44, 48.34], [-2.46, -0.69, 46.97], [-1.13, 3.44, 45.61], [-2.46, 2.06, 44.24], [-3.78, 3.44, 42.87], [-2.46, -0.69, 41.51], [-1.13, 3.44, 40.14], [-2.46, 2.06, 38.77], [-3.78, 3.44, 37.41], [-2.46, -0.69, 36.04], [-1.17, 3.41, 34.7], [-2.46, 2.06, 33.27], [-3.73, 3.48, 31.88], [-2.76, -0.33, 30.58], [-1.17, 0.54, 52.59], [-2.66, -0.84, 53.73], [-7.53, -0.47, 52.36], [-6.44, -2.06, 51.06], [-7.76, 2.06, 49.7], [-1.13, 0.69, 48.34], [-7.75, -0.69, 46.97], [-6.42, -2.06, 45.61], [-7.75, 2.06, 44.24], [-1.13, 0.69, 42.87], [-7.75, -0.69, 41.51], [-6.42, -2.06, 40.14], [-7.75, 2.06, 38.77], [-1.13, 0.69, 37.41], [-7.75, -0.69, 36.04], [-6.41, -2.06, 34.64], [-7.78, 1.99, 33.34], [-1.14, 0.62, 31.97], [-7.26, -1.2, 30.84], [-6.46, 0.54, 52.59], [-0.02, 1.91, 53.73], [-4.89, 2.28, 52.36], [-3.79, 0.69, 51.06], [-5.11, -0.69, 49.7], [-6.42, 0.69, 48.34], [-5.1, 2.06, 46.97], [-3.78, 0.69, 45.61], [-5.1, -0.69, 44.24], [-6.42, 0.69, 42.87], [-5.1, 2.06, 41.51], [-3.78, 0.69, 40.14], [-5.1, -0.69, 38.77], [-6.42, 0.69, 37.41], [-5.1, 2.06, 36.04], [-3.76, 0.71, 34.68], [-5.04, -0.64, 33.29], [-6.4, 0.72, 31.92], [-5.58, 2.59, 30.73], [-3.82, 3.29, 52.59], [-5.31, 1.91, 53.73]], "largest_force_eV_per_A": 0.047}, "notes_on_the_results": {"warnings": ["The joined cell has next to no gap in r²SCAN, so the offsets depend on how the states there are filled."]}, "run_times": ["structure search with the learned potential PET-MAD and D3 (117 atoms): 183 s on 16 vCPUs (AMD EPYC).", "r²SCAN+rVV10 potentials and edges of a bulk crystal in our DFT code, 2 runs (2 to 6 atoms): 5 s each on 16 vCPUs (Intel Xeon).", "HSE06 band edges of a bulk crystal in our DFT code, 2 runs (2 to 6 atoms): 6 s each on 16 vCPUs (AMD EPYC, Intel Xeon).", "r²SCAN+rVV10 relaxation of a slab in our DFT code, 3 runs (57 to 117 atoms): 27 to 976 s each on 16 vCPUs (AMD EPYC, Intel Xeon).", "r²SCAN+rVV10 single point of a slab in our DFT code, 3 runs (57 to 117 atoms): 20 to 97 s each on 16 vCPUs (AMD EPYC, Intel Xeon)."]}